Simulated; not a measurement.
{"material": "amorphous Si₆₉Ta₂₁Ti₁₀ oxynitride with 29% N", "family": "silicate, aluminate and oxynitride glasses", "design": {"Al": 0, "Mg": 0, "Sr": 0, "La": 0, "Y": 0, "Sc": 0, "Ta": 21, "Ti": 10, "nitrogen": 29}, "nominal_atomic_percent": {"Si": 24.31, "Ta": 7.4, "Ti": 3.52, "O": 45.99, "N": 18.78}, "method": "One small cell of this glass, which a learned potential quenched from the melt. r²SCAN in the DFT code relaxed the atoms without spin, in a cell whose volume the potential had set, and HSE06 was run on the result. A gap lies between a cell's highest filled and lowest empty levels at Γ, so tail and defect states count. The formation energy is from the elements' crystals and O₂ and N₂ molecules, with no correction. The quench is many orders of magnitude faster than any real melt's, and the glass has no hydrogen or pores, so a deposited film may be denser or lighter. This composition may crystallise, unmix or lose nitrogen when it is really melted.", "check_against_measurements": "None of these values has been checked against measurements.", "atoms_in_the_cell": {"N": 14, "O": 36, "Si": 19, "Ta": 6, "Ti": 2}, "shows_crystalline_order": false, "formation_energy_ev_per_atom": -2.333, "r2scan_gap_ev": 2.381, "hse06_gap_ev": 3.395, "relaxation": {"converged": true, "steps": 8, "energy_change_ev": -0.208, "largest_force_left_ev_per_angstrom": 0.02}, "structure_from_the_learned_potential": {"cubic_cell_side_angstrom": 10.258, "positions_angstrom": {"N": [[6.029, 2.54, 2.323], [10.074, 4.776, 6.326], [8.591, 2.045, 2.918], [5.221, 1.057, 7.138], [0.092, 0.465, 5.3], [6.164, 9.868, 1.799], [2.728, 0.278, 8.391], [4.428, 3.595, 8.332], [7.627, 7.811, 2.441], [8.531, 8.279, 9.393], [6.378, 1.747, 4.927], [10.019, 6.741, 1.325], [0.418, 1.893, 1.601], [10.161, 9.942, 7.732]], "O": [[1.954, 0.475, 3.283], [1.382, 4.84, 0.306], [8.394, 8.883, 5.674], [5.038, 4.674, 6.007], [1.098, 8.696, 9.72], [1.98, 4.901, 8.003], [4.32, 4.236, 0.895], [2.5, 9.993, 5.635], [3.786, 8.747, 10.023], [2.387, 0.249, 0.821], [4.363, 4.316, 3.539], [7.946, 0.898, 0.649], [0.812, 8.449, 3.879], [6.246, 5.559, 8.354], [6.131, 7.68, 10.237], [9.384, 9.595, 1.898], [1.396, 2.573, 6.94], [8.062, 0.973, 6.895], [6.422, 7.379, 4.74], [7.869, 3.978, 4.443], [8.14, 6.531, 6.874], [4.569, 7.431, 1.999], [6.36, 8.213, 7.274], [3.192, 2.355, 2.217], [4.873, 9.58, 4.285], [0.192, 7.278, 7.689], [3.664, 2.381, 5.138], [0.121, 3.957, 3.693], [3.841, 6.257, 9.8], [9.278, 4.199, 1.221], [9.228, 6.253, 4.226], [5.428, 1.397, 10.155], [2.704, 2.556, 9.748], [9.393, 5.407, 9.09], [2.422, 4.59, 5.428], [6.9, 3.266, 7.265]], "Si": [[9.333, 4.713, 4.727], [9.228, 0.96, 1.788], [1.289, 9.887, 4.446], [2.447, 9.584, 9.786], [4.509, 7.455, 0.349], [6.712, 1.793, 6.604], [7.18, 2.616, 3.707], [2.009, 1.319, 1.929], [10.1, 5.354, 0.368], [1.43, 4.197, 6.666], [6.319, 1.215, 1.247], [7.301, 7.735, 6.019], [5.669, 4.323, 7.481], [4.474, 3.363, 2.219], [9.811, 3.194, 2.375], [9.584, 5.916, 7.523], [3.89, 4.003, 5.052], [9.15, 10.174, 6.34], [10.105, 8.536, 8.692]], "Ta": [[7.708, 8.9, 0.869], [5.771, 8.378, 3.132], [3.039, 4.48, 9.64], [1.448, 0.697, 6.989], [9.587, 7.568, 2.875], [4.191, 1.728, 8.785]], "Ti": [[6.997, 7.188, 8.618], [4.657, 0.863, 5.311]]}}, "structure_relaxed_by_dft": {"cubic_cell_side_angstrom": 10.258, "positions_angstrom": {"N": [[6.019, 2.526, 2.337], [10.071, 4.784, 6.317], [8.599, 2.043, 2.93], [5.227, 1.062, 7.148], [0.071, 0.456, 5.285], [6.148, 9.847, 1.78], [2.669, 0.322, 8.402], [4.405, 3.603, 8.336], [7.615, 7.815, 2.402], [8.534, 8.285, 9.372], [6.413, 1.757, 4.949], [10.051, 6.743, 1.361], [0.411, 1.918, 1.598], [10.171, 9.924, 7.707]], "O": [[1.92, 0.465, 3.261], [1.374, 4.866, 0.329], [8.39, 8.865, 5.653], [5.065, 4.645, 6.006], [1.115, 8.657, 9.707], [1.905, 4.861, 8.038], [4.298, 4.239, 0.92], [2.489, 9.992, 5.595], [3.81, 8.777, 10.022], [2.367, 0.238, 0.811], [4.36, 4.305, 3.553], [7.924, 0.925, 0.649], [0.801, 8.436, 3.853], [6.243, 5.561, 8.336], [6.13, 7.727, 10.201], [9.392, 9.616, 1.84], [1.386, 2.57, 6.892], [8.062, 0.936, 6.917], [6.437, 7.354, 4.737], [7.863, 3.987, 4.426], [8.154, 6.527, 6.906], [4.591, 7.431, 1.995], [6.379, 8.183, 7.272], [3.196, 2.335, 2.236], [4.942, 9.599, 4.253], [0.219, 7.274, 7.683], [3.677, 2.377, 5.161], [0.133, 3.957, 3.707], [3.853, 6.267, 9.808], [9.265, 4.212, 1.251], [9.206, 6.249, 4.199], [5.416, 1.413, 10.167], [2.717, 2.58, 9.794], [9.388, 5.421, 9.104], [2.442, 4.594, 5.461], [6.91, 3.252, 7.296]], "Si": [[9.329, 4.713, 4.715], [9.222, 0.983, 1.765], [1.261, 9.879, 4.425], [2.44, 9.581, 9.771], [4.517, 7.471, 0.347], [6.731, 1.779, 6.633], [7.181, 2.619, 3.705], [1.996, 1.319, 1.911], [10.09, 5.345, 0.384], [1.426, 4.193, 6.664], [6.305, 1.213, 1.248], [7.322, 7.706, 6.017], [5.673, 4.309, 7.485], [4.457, 3.36, 2.23], [9.811, 3.195, 2.399], [9.61, 5.92, 7.531], [3.897, 3.996, 5.069], [9.15, 10.154, 6.33], [10.112, 8.533, 8.683]], "Ta": [[7.702, 8.926, 0.862], [5.789, 8.369, 3.143], [3.027, 4.489, 9.664], [1.453, 0.692, 6.94], [9.582, 7.576, 2.888], [4.164, 1.751, 8.801]], "Ti": [[7.009, 7.185, 8.624], [4.696, 0.884, 5.328]]}}, "run_times": ["a learned potential's quench at 7 K/ps in LAMMPS, 4 melts to a run, 4 runs (400 to 403 atoms): 3,385 to 4,172 s each on 4 vCPUs (AMD EPYC).", "a learned potential's quench of 6 small cells in LAMMPS (82 atoms): 286 s on 4 vCPUs (AMD EPYC).", "r²SCAN relaxation, 6 runs (77 to 82 atoms): 43 to 159 s each on 16 vCPUs (Intel Xeon).", "r²SCAN single point, 6 runs (77 to 82 atoms): 9 to 13 s each on 16 vCPUs (Intel Xeon).", "HSE06 single point, 6 runs (77 to 82 atoms): 20 to 73 s each on 16 vCPUs (Intel Xeon)."]}